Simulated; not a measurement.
{"series": "Core-level shifts of the host's atoms around a guest on a site of Zn next to a vacancy of Zn in zinc-blende ZnSe", "what_changes": "the guest and the charge, and with them at times the shape or the kind of site", "about": "These values are gathered from the members' own records, and the series may have further members that aren't given here. A pair of members is compared in the methods that have both. The methods disagree on it if two put it in opposite orders, each by more than any stated margin, and it's otherwise too close to tell if one is within that margin. Signs are counted likewise. A percentage is null where the mean size is within the margin. Agreement between methods doesn't show that they're right.", "quantities": [{"quantity": "the Se 3d shift of any Se that is bonded to H, or else of the defect's own Se, or else of the one whose bonds it changes most, or if our count of bonds finds none, of the one within 5.5 Å that has the largest initial-state shift, against its own site in the perfect crystal (or, if it's on none, the mean of the sites), in eV", "methods_and_checks": ["Each is a ΔSCF shift in VASP, with a whole core hole, on r²SCAN's structure in a cell of 216 sites, and is positive for a higher binding energy. A small v is a vacancy. This method missed its lab check: r²SCAN's shifts of hosts' atoms were a mean 56% off those measured for the same bonds at surfaces, at interfaces and in films, mostly too large at charged defects and too small at neutral ones, and its shifts of guests were 89% off. That of Si–H in silicon had the wrong sign, and no metal's line was checked."], "members": [{"member": "Al_Zn–v_Zn(-1)", "note": "The Se is on or near a site of its own, 2.4 Å from the nearest part of the defect, and has 1 Al at 2.35 Å and 2 Zn at 2.44 Å.", "r²SCAN": -0.55, "HSE06": -0.56, "PBEsol": -0.52}, {"member": "In_Zn–v_Zn(-1)", "note": "The Se is on or near a site of its own, 2.2 Å from the nearest part of the defect, and has 2 Zn at 2.42 Å and 1 In at 2.53 Å.", "r²SCAN": -0.58, "HSE06": -0.58, "PBEsol": -0.54}, {"member": "Li_Zn–v_Zn(-1)", "note": "The Se is on or near a site of its own, 1.9 Å from the nearest part of the defect, and has 1 Se at 2.43 Å and 2 Zn at 2.49 Å. Another Se's initial-state shift in r²SCAN is the other way, -1.11 eV against this one's +0.42. With the hole the lowest empty level lies only 0.19 eV in r²SCAN and 0.16 eV in PBEsol above the highest filled one, at this k-point, and the far atoms feel only part of the charge that they do of a hole in the perfect crystal (66% in r²SCAN and 59% in PBEsol). So some charge may have fallen towards that hole, or another final state may lie close by, and this shift is less sure.", "r²SCAN": 0.19, "HSE06": 0.31, "PBEsol": 0.1}], "agreement": {"margin": 0.1, "all methods": {"on_each_member's_sign": {"agree": 2, "disagree": 0, "too_close_to_tell": 1}, "on_each_pair's_order": {"agree": 2, "disagree": 0, "too_close_to_tell": 1}}, "HSE06 against r²SCAN": {"on_each_member's_sign": {"agree": 3, "disagree": 0}, "on_each_pair's_order": {"agree": 2, "disagree": 0, "too_close_to_tell": 1}, "mean_difference": 0.0367, "mean_absolute_difference_as_percent_of_the_mean_size": 9.8, "mean_absolute_difference_in_changes_between_members_as_percent_of_their_mean_size": 16.9}, "PBEsol against r²SCAN": {"on_each_member's_sign": {"agree": 2, "disagree": 0, "too_close_to_tell": 1}, "on_each_pair's_order": {"agree": 2, "disagree": 0, "too_close_to_tell": 1}, "mean_difference": -0.00667, "mean_absolute_difference_as_percent_of_the_mean_size": 12.1, "mean_absolute_difference_in_changes_between_members_as_percent_of_their_mean_size": 16.9}}}]}